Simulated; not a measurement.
{"formula": "Ba3PtAl10O20", "space_group": "C2/m", "property": "Raman spectrum", "method": {"name": "harmonic modes at Γ, from force constants, Born charges and Raman tensors by perturbation theory in r²SCAN, with Placzek's formula for a powder's areas at 532 nm and 300 K, off resonance", "program": "The DFT code, with our own scripts for the modes, their symmetries and their areas", "known_error": "In our tests on 40 insulators, half of 110 measured Raman lines were met within 1.4%, and nine in ten within 7%; the line of largest area was the one that is measured strongest in 8 of 10 crystals (whose spectra we took from memory), and no efficiency was set against a measured one."}, "notes": ["Strongest means of largest area. Widths aren't calculated, and a narrow line may stand taller.", "Only a few kinds of bond are examined in naming a mode's motion, so it may also stretch others.", "The values leave out spin–orbit coupling.", "The remaining notes are on the crystal's structure and ground state.", "In our tests on compounds of Rh, Ir, Pd, Pt or Au with oxygen or a halogen, the gap in r²SCAN was typically 30 to 50% narrower than HSE06's, which may itself be too wide."], "values": {"lines_allowed_by_symmetry": 48, "strongest_line_cm-1": 682, "strongest_line_percent_of_area": 26, "strongest_line_efficiency_1e-9_per_cm_per_sr": 70, "total_efficiency_1e-9_per_cm_per_sr": 270, "lines": [{"frequency_cm-1": 71, "symmetry": "Ag", "area_percent_of_strongest": 9, "kinetic_energy_and_motion": "Ba 98%"}, {"frequency_cm-1": 79, "symmetry": "Bg", "area_percent_of_strongest": 3, "kinetic_energy_and_motion": "Ba 87%"}, {"frequency_cm-1": 120, "symmetry": "Ag", "area_percent_of_strongest": 2, "kinetic_energy_and_motion": "Ba 92%"}, {"frequency_cm-1": 154, "symmetry": "Ag", "area_percent_of_strongest": 1, "kinetic_energy_and_motion": "O 67%, Al 32%"}, {"frequency_cm-1": 172, "symmetry": "Bg", "area_percent_of_strongest": 5, "kinetic_energy_and_motion": "O 78%, Al 16%"}, {"frequency_cm-1": 178, "symmetry": "Bg", "area_percent_of_strongest": 5, "kinetic_energy_and_motion": "O 71%, Al 26%"}, {"frequency_cm-1": 181, "symmetry": "Ag", "area_percent_of_strongest": 3, "kinetic_energy_and_motion": "O 79%, Al 19%"}, {"frequency_cm-1": 195, "symmetry": "Bg", "area_percent_of_strongest": 5, "kinetic_energy_and_motion": "O 57%, Al 40%"}, {"frequency_cm-1": 209, "symmetry": "Ag", "area_percent_of_strongest": 5, "kinetic_energy_and_motion": "O 62%, Al 33%"}, {"frequency_cm-1": 216, "symmetry": "Bg", "area_percent_of_strongest": "<1", "kinetic_energy_and_motion": "Al 51%, O 49%"}, {"frequency_cm-1": 228, "symmetry": "Bg", "area_percent_of_strongest": 2, "kinetic_energy_and_motion": "O 73%, Al 27%"}, {"frequency_cm-1": 241, "symmetry": "Ag", "area_percent_of_strongest": 5, "kinetic_energy_and_motion": "O 73%, Al 27%"}, {"frequency_cm-1": 273, "symmetry": "Bg", "area_percent_of_strongest": "<1", "kinetic_energy_and_motion": "O 50%, Al 50%"}, {"frequency_cm-1": 277, "symmetry": "Ag", "area_percent_of_strongest": 10, "kinetic_energy_and_motion": "O 58%, Al 40%"}, {"frequency_cm-1": 282, "symmetry": "Bg", "area_percent_of_strongest": "<1", "kinetic_energy_and_motion": "O 54%, Al 46%"}, {"frequency_cm-1": 299, "symmetry": "Ag", "area_percent_of_strongest": 2, "kinetic_energy_and_motion": "O 84%, Al 16%"}, {"frequency_cm-1": 331, "symmetry": "Bg", "area_percent_of_strongest": 7, "kinetic_energy_and_motion": "O 66%, Al 34%"}, {"frequency_cm-1": 348, "symmetry": "Ag", "area_percent_of_strongest": 4, "kinetic_energy_and_motion": "O 60%, Al 40%"}, {"frequency_cm-1": 353, "symmetry": "Bg", "area_percent_of_strongest": 3, "kinetic_energy_and_motion": "O 60%, Al 40%; stretches Al–O"}, {"frequency_cm-1": 355, "symmetry": "Ag", "area_percent_of_strongest": 3, "kinetic_energy_and_motion": "O 83%, Al 17%"}, {"frequency_cm-1": 377, "symmetry": "Ag", "area_percent_of_strongest": 4, "kinetic_energy_and_motion": "O 68%, Al 32%"}, {"frequency_cm-1": 394, "symmetry": "Bg", "area_percent_of_strongest": 3, "kinetic_energy_and_motion": "Al 53%, O 47%"}, {"frequency_cm-1": 405, "symmetry": "Ag", "area_percent_of_strongest": "<1", "kinetic_energy_and_motion": "Al 63%, O 37%"}, {"frequency_cm-1": 420, "symmetry": "Bg", "area_percent_of_strongest": 2, "kinetic_energy_and_motion": "O 68%, Al 32%"}, {"frequency_cm-1": 437, "symmetry": "Ag", "area_percent_of_strongest": 4, "kinetic_energy_and_motion": "O 70%, Al 29%"}, {"frequency_cm-1": 438, "symmetry": "Bg", "area_percent_of_strongest": 2, "kinetic_energy_and_motion": "O 72%, Al 27%"}, {"frequency_cm-1": 488, "symmetry": "Ag", "area_percent_of_strongest": 14, "kinetic_energy_and_motion": "O 70%, Al 30%"}, {"frequency_cm-1": 518, "symmetry": "Bg", "area_percent_of_strongest": 2, "kinetic_energy_and_motion": "Al 70%, O 30%; stretches Al–O"}, {"frequency_cm-1": 524, "symmetry": "Bg", "area_percent_of_strongest": "<1", "kinetic_energy_and_motion": "Al 52%, O 48%; stretches Al–O"}, {"frequency_cm-1": 527, "symmetry": "Ag", "area_percent_of_strongest": 6, "kinetic_energy_and_motion": "O 75%, Al 25%"}, {"frequency_cm-1": 553, "symmetry": "Ag", "area_percent_of_strongest": 16, "kinetic_energy_and_motion": "O 67%, Al 33%; stretches Al–O"}, {"frequency_cm-1": 595, "symmetry": "Ag", "area_percent_of_strongest": 59, "kinetic_energy_and_motion": "O 87%"}, {"frequency_cm-1": 604, "symmetry": "Bg", "area_percent_of_strongest": 36, "kinetic_energy_and_motion": "O 86%; stretches Al–O"}, {"frequency_cm-1": 631, "symmetry": "Ag", "area_percent_of_strongest": 5, "kinetic_energy_and_motion": "Al 52%, O 48%; stretches Al–O"}, {"frequency_cm-1": 637, "symmetry": "Bg", "area_percent_of_strongest": 2, "kinetic_energy_and_motion": "Al 68%, O 32%; stretches Al–O"}, {"frequency_cm-1": 660, "symmetry": "Bg", "area_percent_of_strongest": "<1", "kinetic_energy_and_motion": "O 58%, Al 42%; stretches Al–O"}, {"frequency_cm-1": 664, "symmetry": "Ag", "area_percent_of_strongest": 5, "kinetic_energy_and_motion": "O 51%, Al 49%; stretches Al–O"}, {"frequency_cm-1": 682, "symmetry": "Ag", "area_percent_of_strongest": 100, "kinetic_energy_and_motion": "O 98%"}, {"frequency_cm-1": 693, "symmetry": "Bg", "area_percent_of_strongest": 1, "kinetic_energy_and_motion": "O 78%, Al 22%; stretches Al–O"}, {"frequency_cm-1": 711, "symmetry": "Ag", "area_percent_of_strongest": 4, "kinetic_energy_and_motion": "O 67%, Al 33%; stretches Al–O"}, {"frequency_cm-1": 722, "symmetry": "Ag", "area_percent_of_strongest": 8, "kinetic_energy_and_motion": "O 58%, Al 42%; stretches Al–O"}, {"frequency_cm-1": 768, "symmetry": "Bg", "area_percent_of_strongest": 9, "kinetic_energy_and_motion": "O 79%, Al 21%; stretches Al–O"}, {"frequency_cm-1": 806, "symmetry": "Ag", "area_percent_of_strongest": 19, "kinetic_energy_and_motion": "O 80%, Al 20%; stretches Al–O"}, {"frequency_cm-1": 815, "symmetry": "Bg", "area_percent_of_strongest": "<1", "kinetic_energy_and_motion": "O 81%, Al 19%; stretches Al–O"}, {"frequency_cm-1": 833, "symmetry": "Ag", "area_percent_of_strongest": 5, "kinetic_energy_and_motion": "O 72%, Al 28%; stretches Al–O"}, {"frequency_cm-1": 851, "symmetry": "Bg", "area_percent_of_strongest": 3, "kinetic_energy_and_motion": "O 74%, Al 26%; stretches Al–O"}, {"frequency_cm-1": 892, "symmetry": "Bg", "area_percent_of_strongest": "<1", "kinetic_energy_and_motion": "O 80%, Al 20%; stretches Al–O"}, {"frequency_cm-1": 912, "symmetry": "Ag", "area_percent_of_strongest": 2, "kinetic_energy_and_motion": "O 79%, Al 21%; stretches Al–O"}], "optical_modes_by_where_symmetry_allows_them": {"Raman": "25Ag + 23Bg", "infrared": "23Au + 28Bu"}, "mean_electronic_permittivity": 3.19}, "structure": {"cell": {"a": 15.602, "b": 11.342, "c": 5.053, "beta": 108.05}, "sites": [["Ba", "2a", 0, 0, 0], ["Ba", "4i", 0.2771, 0, 0.2565], ["Pt", "2b", 0, 0.5, 0], ["Al", "4h", 0, 0.3642, 0.5], ["Al", "8j", 0.1358, 0.2862, 0.1639], ["Al", "8j", 0.1471, 0.1399, 0.6602], ["O", "4i", 0.1068, 0, 0.5323], ["O", "4i", 0.4361, 0, 0.5933], ["O", "8j", 0.0702, 0.3741, 0.8804], ["O", "8j", 0.0856, 0.2549, 0.4328], ["O", "8j", 0.1382, 0.1515, 0.9976], ["O", "8j", 0.2385, 0.3562, 0.3082]], "relaxed_in": "r²SCAN", "starting_structure": "a guess, made by putting other elements into another crystal's structure, and relaxing or resizing it with learned potentials"}, "ground_state": {"method": "r²SCAN", "program": "dft", "energy_above_hull_meV_per_atom": 0, "magnetic_order": "none"}, "notes_on_the_results": {"notes": ["In the vibration at 682 cm⁻¹, with the largest move of an atom taken as 0.1 Å, the first-order changes of length include −0.01 to +0.02 Å for Al–O (1.73 to 1.97 Å long, and changing most at 1.97), −0.10 to −0.01 Å for Pt–O (1.99 to 2.00 Å long) and 0.00 to +0.08 Å for Ba–O (2.54 to 3.04 Å long, and changing most at 2.54).", "For the three strongest lines, the sites with at least 15% of the kinetic energy are: O2 (94%) in the Ag line at 682 cm⁻¹; O3 (74%) in the Ag line at 595 cm⁻¹; O3 (81%) in the Bg line at 604 cm⁻¹. An element's sites are numbered in the structure's order.", "A separate calculation of its harmonic spectrum, by frozen waves, found no imaginary mode at its own wavevectors."]}, "run_times": {"this_property": ["r²SCAN DFPT Γ-point phonons, permittivity and Born charges with their ground state (34 atoms, 24 k-points, further k-points of its own for the field's response): 2.4 min on 16 vCPUs (Intel Xeon).", "r²SCAN DFPT Raman tensors and χ⁽²⁾ with their ground state (34 atoms, 12 k-points, 16-point k-mesh for the density and further k-points of its own for the field's response): 3.3 min on 16 vCPUs (Intel Xeon).", "Together these used 91 vCPU-minutes."]}}